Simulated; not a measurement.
{"reaction": "MoCp(CO)2(NO) + CH3OH → Mo(CH3O)(CO)2(NO) + CpH", "what": "Protolysis in the gas: the CH3O of CH3OH takes the place of Cp on Mo, and that leaves with its H.", "abbreviations": {"CpH": "cyclopentadiene, C5H6", "Cp": "cyclopentadienyl, C5H5"}, "about": "One reaction of two uncharged molecules in the gas. The first is a precursor for atomic layer or chemical vapour deposition, a fragment of one or the product of its earlier exchanges, and the other a co-reactant, etchant, by-product or radical that it may meet. Such reactions run where doses overlap, and are only analogues of those on a surface. The reaction was listed by rule, so the same pair may react faster in another way, and its molecules may never have been made. Each is taken as a monomer, though some, such as BH3 and many of Al's, dimerise. Formulas show which atoms are joined, and no multiple bonds.", "method": {"program": "PySCF 2.15.1, in Gaussian basis sets with density fitting. Elements beyond Kr have scalar-relativistic core potentials, and lighter ones no relativity.", "search": "The learned potential OrbMol-v2 searched each molecule's shapes, conformers and spins. It sought the path from random guesses with the bonds half made, and by drawing the free molecules together, and followed each saddle down on both sides. Isomers of one complex are taken to interconvert freely.", "structures": "The lowest few forms of each molecule and the lowest path's saddles were relaxed in ωB97X-D3(BJ), in def2-TZVP with def2-SVP on C and H. So were that path's intermediates, and the reactants' complex and the deepest one where the potential binds them by over 34 kJ/mol, in one whole spin. That functional also gave the harmonic vibrations (by finite differences), the dipoles, the Mayer bond orders and the Hirshfeld charges, whose free atoms are spherical, spin-restricted Hartree–Fock ones.", "energies": "Single points on those structures in def2-TZVPD, with no counterpoise correction. ωB97M-V is the main method, and each molecule has the spin that is lowest in it. Open shells are unrestricted, and so is a singlet saddle, pair's complex or molecule with a partly filled d shell, where ωB97X-D3(BJ) finds that lower. Those states were tested for stability only in that functional, from which the others start. The d⁰ molecules of Cr, Ru and Os were tested too, unless a doubt says otherwise, but are taken as open shells only where all four functionals prefer that by 8 kJ/mol or more, since exact exchange favours it. Other singlet molecules are restricted and untested. r²SCAN has no exact exchange, and usually puts barriers too low. Spin–orbit coupling is left out, but for the levels of free O, OH and halogen atoms, which are from separate first-order PBE0 runs in our DFT code.", "CCSD(T)": "On restricted Hartree–Fock orbitals with a frozen core, in def2-TZVPP, plus MP2's change on going to def2-QZVPP. It isn't extrapolated to a complete basis. Transition metals' outer s and p shells, and the d shells of Ga to Br and In to I, are correlated in these valence bases with no counterpoise correction, which overbinds their saddles and complexes (by up to 26 kJ/mol, or 39%, in a few tests in MP2).", "thermal_terms": "Ideal gases at 1 bar, of rigid rotors with unscaled harmonic vibrations, each in one conformer. The entropy of modes under about 100 cm⁻¹ is damped by Grimme's formula. All the methods share these terms.", "rates": "Transition-state theory from the free reactants over each saddle, with Eckart's tunnelling. That is in series with their meeting, as hard spheres 5 Å across, and with the products' parting, by detailed balance with such a meeting (or for a single product, with its falling apart at kT/h). They're forward rates, in the limit of high pressure, with any complex in a steady state. An error of 10 kJ/mol changes one eightfold at 300 °C. The shared entropies' error can be tenfold too, and isn't in the spread."}, "known_errors": ["Against measurements on small molecules, ωB97M-V missed three of our five marks. Its reaction enthalpies are off by 7 kJ/mol on average (8%) in 27 cases with no transition metal, which passed, and by 20 (24%) in 14 with one, which missed. Its 16 rates of abstraction are off threefold on average, which passed. Its 12 other rates are off twentyfold, and their changes between like cases by 106%, which missed. The worst are its only two of transition metals: Ti(NMe2)4 with NH3 is ten million times too slow, for no known reason, and Fe(CO)4 with H2, which changes spin, 20,000 times too fast. Its 20 activation energies are off by 7 kJ/mol (42%), which missed. In that order CCSD(T), which lacks that Ti case, is off by 6%, 16%, elevenfold, eightfold and 21%. Four more cases have no calculated rate. Nearly all the rates are of silanes and germanes, and none is of Mo, W, Ru, Rh or Ir, nor of an exchange between centres, a silylation, an addition to an oxo or a transfer of O.", "In 47 random cases with a rate, most of them small, a separate search from other random starts gave one over ten times higher in 1 (2%), by 300,000 times, and over ten times lower in 2.", "DFT refines only the potential's lowest saddle for a stage, unless that fails. "], "molecules": {"MoCp(CO)2(NO)": {"spin": "singlet", "reacting_bonds": ["Mo–C 2.34 Å, order 0.40; summed over that group's 5 donor atoms, 1.78"], "charges_e": ["Mo +0.36"], "dipole_D": 3.64, "symmetry_number": 1}, "CH3OH": {"spin": "singlet", "reacting_bonds": ["H–O 0.96 Å, order 0.98"], "dipole_D": 1.78, "symmetry_number": 1}, "Mo(CH3O)(CO)2(NO)": {"spin": "singlet", "reacting_bonds": ["Mo–O 1.89 Å, order 0.75"], "charges_e": ["Mo +0.51"], "dipole_D": 3.21, "symmetry_number": 1}, "CpH": {"spin": "singlet", "reacting_bonds": ["H–C 1.11 Å, order 0.92"], "dipole_D": 0.49, "symmetry_number": 2}}, "reaction_enthalpy_at_298_K_kJ_mol": {"ωB97M-V": 143.3, "PW6B95-D3(BJ)": 139.4, "PBE0-D3(BJ)": 136.1, "r²SCAN-D4": 120.5, "CCSD(T)": 149.5, "range": "29.0 kJ/mol, 21% of their mean size", "signs": "agree"}, "of_which_zero_point_kJ_mol": -4.5, "ωB97M-V_reaction_free_energy_at_1_bar_kJ_mol": {"100 °C": 136.1, "200 °C": 134.5, "300 °C": 133.0, "400 °C": 131.6}, "paths": [{"whole_spin": "singlet", "tries": 216, "path": "The lowest found. A lower one may exist.", "stages": [{"saddle_between": "the reactants' complex and the products' complex, by descents on the potential, whose saddle is like this one", "imaginary_mode_cm-1": "1071i", "enthalpy_over_the_free_reactants_at_298_K_kJ_mol": {"ωB97M-V": 133.3, "PW6B95-D3(BJ)": 131.6, "PBE0-D3(BJ)": 114.4, "r²SCAN-D4": 99.6, "range": "33.7 kJ/mol, 28% of their mean size", "signs": "agree"}, "of_which_zero_point_kJ_mol": -11.5, "entropy_at_298_K_J_mol_K": -163.7, "parting": ["Mo–C 2.49 Å, order 0.36; summed over that group's 5 donor atoms, 0.82", "H–O 1.29 Å, order 0.33"], "forming": ["Mo–O 2.06 Å, order 0.44", "H–C 1.32 Å, order 0.56"], "charge_on_the_first_reactants_atoms_e": 0.05, "structure_Å": "Mo 0.00 0.00 0.00; C 2.66 0.50 -2.09; H 3.03 -0.09 -2.93; C 3.23 0.47 -0.74; H 4.28 0.26 -0.53; C 2.44 1.42 0.03; H 2.64 1.72 1.06; C 1.41 1.90 -0.77; H 0.75 2.73 -0.51; C 1.55 1.31 -2.09; H 0.89 1.50 -2.94; C -1.30 -1.50 0.14; O -2.08 -2.33 0.25; C -1.39 1.06 -0.96; O -2.21 1.66 -1.50; N -0.68 0.65 1.49; O -1.07 1.06 2.51; C 1.73 -2.72 0.13; H 1.86 -3.16 -0.87; H 0.84 -3.17 0.60; H 2.61 -2.97 0.75; O 1.58 -1.32 0.05; H 2.59 -0.61 -0.33"}], "lowest_complexes_found": [{"what": "the products' complex", "enthalpy_over_the_free_reactants_at_298_K_kJ_mol": {"ωB97M-V": 80.4, "PW6B95-D3(BJ)": 80.6, "PBE0-D3(BJ)": 73.7, "r²SCAN-D4": 56.9, "range": "23.7 kJ/mol, 33% of their mean size", "signs": "agree"}, "entropy_at_298_K_J_mol_K": -158.3, "parting": ["Mo–C 2.49 Å, order 0.36; summed over that group's 5 donor atoms, 0.74", "H–O 4.93 Å, order 0.00"], "forming": ["Mo–O 1.96 Å, order 0.71", "H–C 1.11 Å, order 0.91"], "charge_on_the_first_reactants_atoms_e": 0.21}]}], "rates": {"°C": [100, 200, 300, 400], "log10_rate_constant_cm3_per_molecule_and_s": {"ωB97M-V": [-33.7, -29.7, -27.0, -25.1], "PW6B95-D3(BJ)": [-33.5, -29.5, -26.9, -25.0], "PBE0-D3(BJ)": [-31.1, -27.6, -25.3, -23.7], "r²SCAN-D4": [-29.0, -26.0, -24.0, -22.5], "range": [4.7, 3.7, 3.0, 2.6]}, "ωB97M-V_log10_chance_per_collision": [-24.3, -20.4, -17.7, -15.9], "ωB97M-V_limited_at_300_°C_by": "a saddle", "ωB97M-V_tunnelling_factor_at_the_highest_saddle": [1.0, 1.0, 1.0, 1.0]}, "run_times": ["search over shapes, conformers and spins, with the learned potential OrbMol-v2, 4 runs (6 to 17 atoms): 12 to 121 s each on 4 vCPUs (AMD EPYC, Intel Xeon).", "ωB97X-D3(BJ) relaxations and vibrations, and single points in four functionals, in PySCF, 2 runs (12 to 17 atoms): 3,566 to 5,195 s each on 8 vCPUs (AMD EPYC).", "ωB97X-D3(BJ) relaxations and vibrations, and single points in four functionals, in PySCF, 2 runs (6 to 11 atoms): 31 to 154 s each on 4 vCPUs (AMD EPYC).", "search for a reaction's path, with the learned potential OrbMol-v2, 3 runs (23 atoms): 924 to 1,308 s each on 16 vCPUs (AMD EPYC).", "ωB97X-D3(BJ) saddle search and vibrations, and single points in four functionals, in PySCF (23 atoms): 3,643 s on 16 vCPUs (Intel Xeon).", "ωB97X-D3(BJ) relaxation of a complex, its vibrations, and single points in four functionals, in PySCF (23 atoms): 4,730 s on 16 vCPUs (Intel Xeon).", "CCSD(T) in a triple-zeta basis, and MP2 in that and a quadruple-zeta one, in PySCF (17 atoms): 10,282 s on 32 vCPUs (AMD EPYC).", "CCSD(T) in a triple-zeta basis, and MP2 in that and a quadruple-zeta one, in PySCF (6 atoms): 21 s on 4 vCPUs (AMD EPYC).", "CCSD(T) in a triple-zeta basis, and MP2 in that and a quadruple-zeta one, in PySCF (12 atoms): 3,729 s on 16 vCPUs (AMD EPYC).", "CCSD(T) in a triple-zeta basis, and MP2 in that and a quadruple-zeta one, in PySCF (11 atoms): 295 s on 8 vCPUs (AMD EPYC)."]}